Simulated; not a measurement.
{"capacitor": "A film of wurtzite Al₀.₆₇Sc₀.₃₃N (0001), 8 cation planes thick, at the polar bulk's lattice, between Ru-ended RuAl(001) electrodes, polarised upwards, with one N moved from the film's outermost layer into the electrode at the top face", "model": "It's a periodic stack at 0 K, which starts as one domain with abrupt, coherent interfaces, though the search may move their outermost anions. One slab of the electrode joins the film's top to the next image's bottom, which shorts the capacitor. The cell's area is 82.9 Å², each plane has 9 of the film's cations, and the electrodes are strained onto it. The alloy is one ordered arrangement, with the same composition in every layer, and its rarer cations in zigzag chains of neighbours across the film, so its gap can differ from a random alloy's. Unless a change is named, the film starts stoichiometric, in whole bilayers. Polarisation is counted from the flat, layered form's, so it points to the metal-polar face.", "method": "Plane-wave PAW DFT in VASP 6.6.1 at 520 eV, with 3 irreducible k-points, Gaussian smearing of 0.15 eV and no spin. For each face the learned potential PET-MAD proposed structures, from a basin-hopping search of the registry and the outermost atoms' places, at one orientation of the electrode. Where it found several low ones, they were ranked by three DFT steps each, in a film of 6 cation planes whose middle was held as in the bulk. The whole stack's atoms and its third cell vector were then relaxed in r²SCAN+rVV10, with PET-MAD proposing the steps. Every other method is a single point on that structure. In that relaxed stack PET-MAD tried 9 anions to take and 24 places for the atom. After three DFT steps its best starts had 0.06 eV, 0.15 eV, 0.03 eV and 0.00 eV over the one that was relaxed in r²SCAN+rVV10, as a neutral cell. The defect repeats every 83 Å² (1.2×10¹⁴ cm⁻²), with its nearest image 5.6 Å away. A defect can trade electrons with the electrodes, and a charged one is then a sheet of charge, which can cost more than a dilute one would. No atom enters or leaves the cell. Where atoms took each other's sites, the defect is given where it ended. The emptied site is carried with the cation planes beside it. The bands' shifts are those of the electrostatic potential at the cations. A barrier is the distance from the Fermi level to the film's band edge, extrapolated to its outermost cations along the straight line of the electrostatic potential at its middle's atoms, whose slope is the field. In a polar (001) fluorite that line is fitted with a tail from each face, which falls to 31% a plane, so its field is the one that the middle would have without the faces' distortions. r²SCAN+rVV10's edges are those of a crystal that repeats the film's middle, on a Γ-centred mesh and without spin–orbit coupling. A layer's offset is null where it lacks a fifth or more of the bulk's anions.", "known_errors": "These energies have no measured values to be checked against. Faces of nearly the same energy can have very different barriers, and the search can miss a lower one. Between HfO₂, Hf₀.₅Zr₀.₅O₂ and ZrO₂ on one electrode, beyond the usual shift between those films, 30% of the barriers differed by over 0.25 eV (14% of their mean), and the worst by 2.5 eV, which can reverse the change on switching. So such a difference may come from the face that was found, and not from the film or electrode.", "numerical_checks": "The relaxation took 6 DFT points, and left a largest force of 0.018 eV/Å. A single point with spin kept some moments, but changed the energy by under 0.005 eV a cell, which is too little to tell whether the stack is magnetic.", "doubts": ["The electrode is strained by up to 5.5%."], "the_film's_bulk": {"lattice": "stress-free", "atoms_in_its_cell": 12, "that_cell's_r²SCAN+rVV10_edges_A": [5.636, 5.657, 4.96], "angles_deg": [90.0, 90.0, 119.9], "gaps_eV": {"r²SCAN+rVV10": 3.28, "PBEsol": 2.8, "LDA": 2.75, "RPBE": 2.94, "TASK": 3.93, "HSE06": 4.2}, "the_polar_phase's_r²SCAN+rVV10_polarisation_across_the_film_uC_per_cm2": 106.3, "its_PBEsol_optical_permittivity": 5.7}, "the_electrodes": {"crystal": "CsCl-type RuAl", "face": "Ru-ended RuAl(001)", "r²SCAN+rVV10_bulk_a_b_c_A": [2.981, 2.981, 2.981], "principal_strains_to_fit_the_film_percent": [-1.3, -5.5], "atomic_planes": 7, "atoms_in_its_first_plane": {"Ru": 10}}, "energy_to_make_it_eV": {"r²SCAN+rVV10": 3.11, "PBEsol": 2.6, "LDA": 2.52, "RPBE": 3.01, "the_methods_agree_in_sign": "yes", "PBEsol_on_a_finer_k-mesh": 2.74, "r²SCAN+rVV10_with_spin": 3.12}, "without_the_defect": {"outcome": "It stays polar, with 96% of the bulk's polarisation across its middle.", "r²SCAN+rVV10_barriers_at_the_bottom_and_top_eV": {"for_electrons": [1.42, 0.78], "for_holes": [1.73, 2.37]}, "r²SCAN+rVV10_upward_field_MV_per_cm": -3.7}, "r²SCAN+rVV10_surroundings": {"the_emptied_site": {"height_above_the_bottom_cation_plane_A": 16.77, "its_nearest_atoms_before_A": "Al 1.84; Al 1.89; Al 1.90; Sc 2.09; Ru 2.41; N 2.99", "and_after_A": "Al 1.82; Sc 1.96; Al 2.10; Ru 2.29; Al 2.56; N 2.89"}, "the_moved_or_added_atom": {"height_above_the_bottom_cation_plane_A": 22.16, "its_nearest_atoms_A": "Al 1.86; Al 1.87; Ru 2.05; Ru 2.05; Ru 2.05; Ru 2.06", "Bader_charge_e": -1.61, "depth_past_the_electrode's_first_plane_of_metal_A": 3.0}, "electrons_that_the_electrode's_own_atoms_gain_at_the_bottom_and_top_by_Bader": [0.46, -0.98], "cation_planes_from_the_bottom": {"height_A": [0.0, 2.47, 4.93, 7.4, 9.86, 12.32, 14.75, 17.28], "cations'_offset_above_their_layer's_anions_A": [0.45, 0.46, 0.46, 0.46, 0.46, 0.46, 0.44, 0.53], "that_offset_in_the_bulk_A": [0.5, 0.5, 0.5, 0.5, 0.5, 0.5, 0.5, 0.5], "states_at_the_Fermi_level_per_eV_and_cation": [0.04, 0.0048, 0.00051, 0.00012, 0.00022, 0.0012, 0.0088, 0.034], "cations'_mean_Bader_charge_e": [2.19, 2.23, 2.23, 2.23, 2.23, 2.22, 2.22, 2.04], "that_offset_without_the_defect_A": [0.47, 0.48, 0.48, 0.48, 0.48, 0.48, 0.47, 0.48], "the_defect's_shift_of_the_bands_against_the_Fermi_level_eV": [-0.04, -0.1, -0.16, -0.21, -0.25, -0.28, -0.27, -0.15]}}, "r²SCAN+rVV10_structure": {"formula": "Sc24N72Al78Ru40", "cell_A": [[5.636, 0.0, 0.0], [-2.818, 14.715, 0.0], [1.328, 4.266, 30.874]], "only_these_atoms_are_printed": "those within 4.5 Å of the defect", "the_emptied_site_x_y_z_A": [0.17, 12.84, 16.77], "atoms_x_y_z_A": "N -0.98 11.53 14.20; N 1.87 12.92 14.20; Al 0.05 13.03 14.23; N -0.78 14.65 14.32; N 2.12 9.83 14.57; Sc 5.58 0.06 14.65; Sc -0.01 9.78 14.81; Al 2.79 1.60 14.82; Al 2.93 11.54 14.88; N 5.46 0.14 16.71; N 2.78 1.57 16.71; N 3.10 11.83 16.74; N -0.08 9.74 16.87; Sc 2.04 9.94 17.18; Al 4.58 1.74 17.19; Sc -0.99 14.36 17.22; Al 1.88 13.23 17.24; Al -0.93 11.25 17.59; Ru 0.37 12.68 19.04; Ru 0.00 0.60 19.05; Ru 2.90 1.14 19.05; Ru 3.09 12.30 19.17; Ru 0.24 9.63 19.21; Al -1.17 14.06 20.31; Al 1.55 2.32 20.69; Al 1.62 14.06 20.69; Al 4.36 2.31 20.69; Al 1.62 11.10 20.75; Al -1.09 11.12 20.77; N -1.21 14.07 22.16; Ru 3.02 0.84 22.22; Ru 0.17 0.82 22.23; Ru 0.25 12.62 22.26; Ru 3.03 12.57 22.27; Al 1.63 2.30 23.80; Al 4.40 2.29 23.80; Al -1.17 11.13 23.85; Al 1.62 11.14 23.85; Al 1.62 14.07 23.88; Al -1.20 14.07 24.03; Ru 0.20 0.88 25.36; Ru 3.03 12.55 25.39; Ru 3.03 0.84 25.39; Ru 0.22 12.59 25.41"}, "run_times": ["r²SCAN+rVV10 relaxation of the film's bulk crystal in VASP (12 atoms): 1,844 s on 32 vCPUs (AMD EPYC).", "r²SCAN+rVV10, PBEsol, LDA, RPBE, TASK band edges of the film's bulk crystal in VASP (12 atoms): 82 s on 32 vCPUs (Intel Xeon).", "HSE06 band edges of the film's bulk crystal in VASP (12 atoms): 927 s on 32 vCPUs (AMD EPYC).", "r²SCAN+rVV10 Berry phases and PBEsol optical permittivity of the film's bulk crystal in VASP (12 atoms): 672 s on 32 vCPUs (AMD EPYC).", "r²SCAN+rVV10 relaxation of an electrode's bulk crystal in VASP (2 atoms): 301 s on 16 vCPUs (AMD EPYC).", "search for an interface's structure with the learned potential PET-MAD, 2 runs (142 atoms): 551 to 664 s each on 32 vCPUs (AMD EPYC).", "first relaxation of a capacitor with the learned potential PET-MAD, 5 runs (178 to 214 atoms): 13 to 84 s each on 8 vCPUs (AMD EPYC, Intel Xeon).", "r²SCAN+rVV10 relaxation of a capacitor in VASP, with steps from PET-MAD, 10 runs (178 to 214 atoms): 2,889 to 11,573 s each on 32 vCPUs (AMD EPYC, Intel Xeon).", "search for a defect's site with the learned potential PET-MAD (214 atoms): 538 s on 32 vCPUs (AMD EPYC).", "r²SCAN+rVV10 single point of a capacitor in VASP, with Bader charges by critic2, 2 runs (214 atoms): 1,925 to 2,487 s each on 32 vCPUs (AMD EPYC).", "PBEsol, LDA, RPBE single points of a capacitor in VASP, 2 runs (214 atoms): 2,036 to 2,136 s each on 32 vCPUs (AMD EPYC, Intel Xeon).", "PBEsol single point of a capacitor in VASP, 2 runs (214 atoms): 1,598 to 1,749 s each on 32 vCPUs (AMD EPYC).", "r²SCAN+rVV10 single point of a capacitor with spin in VASP, 2 runs (214 atoms): 3,983 to 5,324 s each on 32 vCPUs (AMD EPYC, Intel Xeon).", "tighter r²SCAN+rVV10 single point of a capacitor with spin in VASP (214 atoms): 6,144 s on 32 vCPUs (Intel Xeon).", "TASK single point of a capacitor in VASP (214 atoms): 1,981 s on 32 vCPUs (AMD EPYC).", "r²SCAN+rVV10 band edges and Berry phase of a crystal that repeats the film's middle in VASP (12 atoms): 106 s on 32 vCPUs (AMD EPYC)."]}